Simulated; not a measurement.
{"property": "nucleation of a metal on a surface: a small cluster, flat against heaped", "metal": "Mg", "atoms": 2, "substrate": "TiN(111), with a full layer of NH in the places of the next N", "series": ["Mg clusters on TiN(111), with a full layer of NH in the places of the next N, by the number of atoms", "Clusters of 2 atoms on TiN(111), with a full layer of NH in the places of the next N, by the metal", "Clusters of 2 Mg atoms, by the substrate"], "slab": "The slab was cut from the bulk crystal, with 7 atomic layers, of which 4 are Ti. The lowest 3 are held at the bulk's places. A held layer of O covers its back. Its cell has 120 atoms. The full, ordered layer is an idealised ending.", "method": "Plane-wave PAW DFT, with a dipole correction, a 3×3 k-mesh and 0.15 eV of Gaussian smearing, from which the energies are extrapolated to none. r²SCAN+rVV10 (cutoff 570 eV) chose the structures. RPBE (510 eV) and PBEsol (510 eV) relaxed those again wherever they give a value, with no wider search. All are on r²SCAN+rVV10's lattice. In the DFT code each final energy had a search for lower electronic states with collinear spins, which doesn't try every magnetic order. There is no spin–orbit, zero-point or thermal term, and no vibrations were calculated. The free atom is in each method's lowest state, which needn't be the real atom's.", "search": "The learned potentials PET-MAD-S v1.6.0 and PET-OMat-S v1.0.0 (with D3) and a third one relaxed 406 random, grown and altered starts, some of them as deep as the lone adatom, and any that split or came within 4.3 Å of its periodic image was dropped. r²SCAN+rVV10 at 450 eV on a 2×2 k-mesh shifted off Γ began to relax 14 of their low structures, and went on with 5, of which 3 had the full settings. A potential also chose some of the relaxations' steps, but every structure here ends on DFT's own forces (at most 0.06 eV/Å, or 0.08 in the other relaxed methods).", "definitions": "A cluster is heaped if an atom sits on top of others, or stands over 1.2 Å above one and clearly further from the slab, so an upright one counts. Any other is called flat, and can be tilted, puckered or even three-dimensional. Either may be a saddle. One under which a bond of the slab has parted counts apart, as reacted. Reactions, alloying and defects weren't searched for. But for their difference, the energies are of the lower of flat and heaped, and a positive binding is a gain.", "known_errors": "This method missed our own marks against measurements. In r²SCAN+rVV10, dimers' binding on metals had a median error of 47% (0.09 eV; always guessing the measured median gives 34%), too strong in 6 of 14, with the right sign in 10 of 11 changes over 0.1 eV. Lone atoms' binding, nearly all on metals, had a median error of 26% (0.53 eV; always guessing the measured median gives 15%), too strong in 21 of 26, with the right sign in 48 of 62 changes over 0.1 eV. Whether the flat cluster of six is the lower gave the observed wetting in 50 of 59 pairs, and wrongly said 'wets' in 9 and 'does not wet' in 0, while guessing that metals alone are wetted gets 50. No nitride, silica or passivated face was among these. A search of twice the effort from another seed, on 25 random pairs of this sort, ended over 0.1 eV lower for 8 of 129 structures and as much higher for 1 (by at most 1.2 eV, or 11% of that one's binding against free atoms). It found 6 forms that the first hadn't, and missed 3. With a denser mesh (and a metal one layer thicker) or a wider sheet, the binding per atom of 12 clusters of four against free atoms moved by at most 0.09 eV (2%). Heaped less flat moved by at most 0.11 eV (10% of its mean size), but for one case whose new search missed the lowest heap, by 2.0 eV.", "doubts": ["Some of these results are doubtful; see the notes after them."], "energies_eV": {"heaped less flat, for the whole cluster (positive if flat is lower)": {"r²SCAN+rVV10": 1.11, "RPBE": 0.58, "PBEsol": 1.21}, "binding per atom, against lone adatoms": {"r²SCAN+rVV10": 0.04, "RPBE": 0.08, "PBEsol": 0.08}, "binding of the last atom, against a lone adatom": {"r²SCAN+rVV10": 0.08, "RPBE": 0.15, "PBEsol": 0.16}, "energy per atom over the bulk metal": {"r²SCAN+rVV10": 0.11, "RPBE": 0.37, "PBEsol": 0.03}, "binding per atom, against free atoms": {"r²SCAN+rVV10": 1.71, "RPBE": 0.96, "PBEsol": 1.69}}, "agreement_on_the_sign": {"heaped less flat, for the whole cluster (positive if flat is lower)": "all 3 methods agree", "binding per atom, against lone adatoms": "too close to tell, as a value is within 0.04 eV of zero"}, "structures_in_r²SCAN+rVV10": {"surface_cell_ang": [[10.35, 0.0], [-5.17, 8.96]], "flat": {"shape": "a line", "raised_atoms": 0, "distances_between_neighbours_ang": [2.98], "each_atom's_nearest_in_the_slab_ang": ["N 2.09, N 2.10, N 2.12, H 2.34, H 2.40", "N 2.09, N 2.10, N 2.12, H 2.34, H 2.40"], "heights_over_the_clean_slab's_highest_atom_but_H_ang": [1.35, 1.35], "largest_move_of_a_slab_atom_but_H_ang": 0.15, "bader_charge_e": 2.3, "atoms'_Hirshfeld_moments_muB": [-0.3, 0.3], "moment_of_the_cell_muB": 0.0, "work_function_eV": 3.32, "binding_within_the_cluster_lifted_off_and_frozen_eV": 0.01, "binding_of_that_frozen_cluster_to_the_slab_eV": 3.41, "distance_to_its_periodic_image_ang": 7.9, "atoms_from_its_middle_ang": ["Mg -1.29 0.74 0.00", "Mg 1.29 -0.74 0.00"], "nearest_slab_atoms_ang": ["N -0.45 2.20 -1.25", "N 2.13 0.71 -1.25", "N -2.99 0.73 -1.23", "N 2.13 -2.23 -1.23", "N -0.46 -0.79 -1.20", "H -0.08 2.69 -0.44", "H 2.37 1.28 -0.44", "H -0.89 -1.54 -0.64", "H 2.43 -2.81 -0.45", "H -3.65 0.70 -0.45", "Ti -2.18 2.25 -2.41", "Ti 3.04 -0.77 -2.41", "Ti 0.43 0.75 -2.46", "Ti -2.21 -0.77 -2.46", "Ti 0.43 -2.30 -2.46"]}, "heaped": {"shape": "a line", "raised_atoms": 1, "distances_between_neighbours_ang": [3.07], "each_atom's_nearest_in_the_slab_ang": ["N 2.08, N 2.08, N 2.08, H 2.35, H 2.35, H 2.35", "H 4.16"], "heights_over_the_clean_slab's_highest_atom_but_H_ang": [1.28, 4.35], "largest_move_of_a_slab_atom_but_H_ang": 0.09, "bader_charge_e": 1.11, "atoms'_Hirshfeld_moments_muB": [-0.2, -0.5], "moment_of_the_cell_muB": -0.7, "work_function_eV": 3.08, "binding_within_the_cluster_lifted_off_and_frozen_eV": 0.06, "binding_of_that_frozen_cluster_to_the_slab_eV": 2.25, "distance_to_its_periodic_image_ang": 10.3, "atoms_from_its_middle_ang": ["Mg 0.00 0.00 -1.54", "Mg 0.00 0.00 1.54"], "nearest_slab_atoms_ang": ["N -1.70 0.00 -2.73", "N 0.85 1.48 -2.73", "N 0.85 -1.48 -2.73", "H -2.32 0.00 -1.92", "H 1.16 -2.01 -1.92", "H 1.16 2.01 -1.92", "Ti -0.88 -1.52 -3.90", "Ti -0.88 1.53 -3.90", "Ti 1.76 0.00 -3.90"]}}, "lone_adatom": {"binding_against_the_free_atom_eV": {"r²SCAN+rVV10": 1.67, "RPBE": 0.88, "PBEsol": 1.61}, "in_r²SCAN+rVV10": {"each_atom's_nearest_in_the_slab_ang": ["N 2.09, N 2.09, N 2.09, H 2.36, H 2.36, H 2.36"], "heights_over_the_clean_slab's_highest_atom_but_H_ang": [1.29], "largest_move_of_a_slab_atom_but_H_ang": 0.09, "bader_charge_e": 1.12, "atoms'_Hirshfeld_moments_muB": [0.6], "moment_of_the_cell_muB": 0.7, "work_function_eV": 3.02}}, "free_atom's_unpaired_electrons": {"r²SCAN+rVV10": 0.0, "RPBE": 0.0, "PBEsol": 0.0}, "bulk_metal_cohesive_energy_eV": {"r²SCAN+rVV10": 1.82, "RPBE": 1.33, "PBEsol": 1.72}, "clean_slab_in_r²SCAN+rVV10": {"work_function_eV": 2.51}, "notes_on_the_results": {"doubts": ["The lone adatom is only metastable. A separate search found one that stretches or opens a bond of the surface, and is more strongly bound by 0.52 eV in r²SCAN+rVV10 (24% of its binding) and 0.58 eV in RPBE (40% of its binding)."]}, "run_times": ["relaxations with a learned potential, and not DFT, 6 runs (121 to 122 atoms): 1 to 18 s each on one shared H100.", "search for a cluster's structures on the learned potential PET-MAD-S v1.6.0, 2 runs (121 to 122 atoms): 119 to 482 s each on 8 vCPUs (AMD EPYC, Intel Xeon).", "search for a cluster's structures on the learned potential PET-OMat-S v1.0.0, 2 runs (121 to 122 atoms): 370 to 941 s each on 8 vCPUs (AMD EPYC).", "r²SCAN+rVV10 points of a first look at a cluster, in the DFT code, 4 runs (121 to 122 atoms): 10 to 11 s each on one H100.", "r²SCAN+rVV10 points of a first look at a cluster (first steps chosen on PET-MAD-S v1.6.0, corrected to them), in the DFT code, 6 runs (121 to 122 atoms): 19 to 28 s each on one H100.", "r²SCAN+rVV10 points of a first look at a cluster (first steps chosen on PET-OMat-S v1.0.0, corrected to them), in the DFT code, 8 runs (121 to 122 atoms): 17 to 36 s each on one H100.", "r²SCAN+rVV10 points that relax a cluster (first steps chosen on PET-OMat-S v1.0.0, corrected to them), in the DFT code, 2 runs (122 atoms): 14 to 27 s each on one H100.", "r²SCAN+rVV10 points that relax a cluster, with the search for lower states (first steps chosen on PET-MAD-S v1.6.0, corrected to them), in the DFT code, 2 runs (121 to 122 atoms): 119 to 151 s each on one H100.", "r²SCAN+rVV10 points that relax a cluster, with the search for lower states, in the DFT code (122 atoms): 135 s on one H100.", "r²SCAN+rVV10 points that relax a cluster, with the search for lower states (first steps chosen on PET-OMat-S v1.0.0, corrected to them), in the DFT code (122 atoms): 119 s on one H100.", "search for a cluster's structures at the lone adatom's depth, on the learned potential PET-MAD-S v1.6.0, 2 runs (122 atoms): 88 to 91 s each on 16 vCPUs (AMD EPYC).", "search for a cluster's structures at the lone adatom's depth, on the learned potential PET-OMat-S v1.0.0, 2 runs (122 atoms): 53 to 58 s each on 16 vCPUs (AMD EPYC, Intel Xeon).", "RPBE points that relax a cluster, with the search for lower states (first steps chosen on PET-MAD-S v1.6.0, corrected to them), in the DFT code, 2 runs (121 to 122 atoms): 40 to 45 s each on one H100.", "PBEsol points that relax a cluster, with the search for lower states (first steps chosen on PET-MAD-S v1.6.0, corrected to them), in the DFT code, 2 runs (121 to 122 atoms): 43 to 57 s each on one H100.", "r²SCAN+rVV10 single points of a cluster lifted off its slab, with the search for lower states, in the DFT code, 2 runs (2 atoms): 9 s each on one H100.", "RPBE points that relax a cluster, with the search for lower states, in the DFT code (122 atoms): 40 s on one H100.", "PBEsol points that relax a cluster, with the search for lower states, in the DFT code (122 atoms): 41 s on one H100.", "r²SCAN+rVV10 relaxation of a clean slab (120 atoms): 692 s on 16 vCPUs (AMD EPYC).", "test of whether clusters break a slab's bonds, on the learned potential PET-MAD-S v1.6.0 (124 atoms): 203 s on 4 vCPUs (AMD EPYC).", "test of whether clusters break a slab's bonds, on the learned potential PET-OMat-S v1.0.0 (124 atoms): 211 s on 4 vCPUs (AMD EPYC).", "drawing of a cluster's random starts, 8 runs (121 to 124 atoms): 2 to 5 s each on 4 vCPUs (AMD EPYC, Intel Xeon).", "RPBE relaxation of a clean slab, 2 runs (120 atoms): 38 to 334 s each on 16 vCPUs (AMD EPYC).", "PBEsol relaxation of a clean slab, 2 runs (120 atoms): 32 to 488 s each on 16 vCPUs (AMD EPYC).", "r²SCAN+rVV10 single point of a clean slab, with the search for lower states, in the DFT code (120 atoms): 628 s on 16 vCPUs (AMD EPYC).", "r²SCAN+rVV10 states of a free atom in the DFT code (1 atoms): 65 s on 8 vCPUs (AMD EPYC).", "r²SCAN+rVV10 relaxation of a bulk metal in the DFT code (2 atoms): 13 s on 8 vCPUs (AMD EPYC).", "RPBE single point of a clean slab, with the search for lower states, in the DFT code (120 atoms): 284 s on 16 vCPUs (AMD EPYC).", "RPBE states of a free atom in the DFT code (1 atoms): 10 s on 8 vCPUs (AMD EPYC).", "RPBE relaxation of a bulk metal in the DFT code (2 atoms): 11 s on 8 vCPUs (AMD EPYC).", "PBEsol single point of a clean slab, with the search for lower states, in the DFT code (120 atoms): 279 s on 16 vCPUs (AMD EPYC).", "PBEsol states of a free atom in the DFT code (1 atoms): 8 s on 8 vCPUs (AMD EPYC).", "PBEsol relaxation of a bulk metal in the DFT code (2 atoms): 9 s on 8 vCPUs (AMD EPYC)."]}